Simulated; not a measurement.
{"formula": "RhS2", "space_group": "Pnma", "property": "effective masses", "method": {"name": "r²SCAN without spin–orbit coupling or phonons, as the bare bands' conductivity masses, averaged over each edge's carriers at 300 K", "program": "The DFT code and BoltzTraP2 26.3.1", "known_error": "We have no test on the edges of a gap that may lie between d levels, whose masses depend strongly on the functional."}, "notes": ["A carrier's mass is the harmonic mean over directions.", "The distance to the next band is the least at one k-point, among the states within 0.1 eV of the edge.", "Coordinates of k are in the reciprocal axes of the conventional cell."], "caution": "Some of these results are doubtful; see the notes after them.", "values": {"electron_mass_mₑ": 1.1, "electron_masses_by_direction_mₑ": {"along c": 0.82, "along a": 1.1, "along b": 1.6}, "electron_density_of_states_mass_mₑ": 2.8, "effective_density_of_conduction_states_at_300_K_per_cm3": 1.2e+20, "conduction_bottom_at": "near k = (0, 0.43, 0.43)", "distance_to_the_next_conduction_band_eV": 0.0, "hole_mass_mₑ": 1.5, "hole_masses_by_direction_mₑ": {"along b": 1.1, "along a": 1.2, "along c": 4.2}, "hole_density_of_states_mass_mₑ": 3.6, "effective_density_of_valence_states_at_300_K_per_cm3": 1.7e+20, "valence_top_at": "near k = (0, 0.13, 0.05)", "distance_to_the_next_valence_band_eV": 0.0}, "structure": {"cell": {"a": 19.954, "b": 3.541, "c": 5.671}, "sites": [["Rh", "4c", 0.0761, 0.25, 0.0773], ["Rh", "4c", 0.304, 0.25, 0.0504], ["S", "4c", 0.1227, 0.25, 0.4541], ["S", "4c", 0.2668, 0.25, 0.6665], ["S", "4c", 0.3559, 0.25, 0.4377], ["S", "4c", 0.4927, 0.25, 0.7232]], "relaxed_in": "r²SCAN", "starting_structure": "a guess, made by putting other elements into another crystal's structure, and relaxing or resizing it with learned potentials"}, "ground_state": {"method": "r²SCAN", "program": "dft", "energy_above_hull_meV_per_atom": 0, "magnetic_order": "none"}, "notes_on_the_results": {"notes": ["The gap of these bands, 0.41 eV, is well under HSE06's with spin–orbit coupling, 0.98, but HSE06 can overstate the gaps of such compounds, so either may be the nearer.", "The remaining notes are on the crystal's structure and ground state.", "In r²SCAN, a gap as narrow as this crystal's is often half the real one, or less."]}, "run_times": {"this_property": ["r²SCAN single point with band energies, 6 runs (24 atoms, 56 k-points): from 25 s (bands at 41 k-points) to 85 s (bands at 320 k-points) on 16 vCPUs (Intel Xeon), summing to 5.2 min.", "r²SCAN single point with band energies (24 atoms, 56 k-points, bands at 2 k-points): 33 s on 4 vCPUs (Intel Xeon).", "BoltzTraP2, band interpolation and Boltzmann transport (24 atoms, 8 bands, 700 irreducible k-points): 22 s on 4 vCPUs (AMD EPYC).", "Together these used 87 vCPU-minutes."]}}